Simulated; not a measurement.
{"reaction": "ScBrF2 + HF → ScF3 + HBr", "what": "Protolysis in the gas: the F of HF takes the place of Br on Sc, and that leaves with its H.", "about": "One reaction of two uncharged molecules in the gas. The first is a precursor for atomic layer or chemical vapour deposition, a fragment of one or the product of its earlier exchanges, and the other a co-reactant, etchant, by-product or radical that it may meet. Such reactions run where doses overlap, and are only analogues of those on a surface. The reaction was listed by rule, so the same pair may react faster in another way, and its molecules may never have been made. Each is taken as a monomer, though some, such as BH3 and many of Al's, dimerise. Formulas show which atoms are joined, and no multiple bonds.", "method": {"program": "PySCF 2.15.1, in Gaussian basis sets with density fitting. Elements beyond Kr have scalar-relativistic core potentials, and lighter ones no relativity.", "search": "The learned potential OrbMol-v2 searched each molecule's shapes, conformers and spins. It sought the path from random guesses with the bonds half made, and by drawing the free molecules together, and followed each saddle down on both sides. Isomers of one complex are taken to interconvert freely.", "structures": "The lowest few forms of each molecule and the lowest path's saddles were relaxed in ωB97X-D3(BJ), in def2-TZVP with def2-SVP on C and H. So were that path's intermediates, and the reactants' complex and the deepest one where the potential binds them by over 34 kJ/mol, in one whole spin. That functional also gave the harmonic vibrations (by finite differences), the dipoles, the Mayer bond orders and the Hirshfeld charges, whose free atoms are spherical, spin-restricted Hartree–Fock ones.", "energies": "Single points on those structures in def2-TZVPD, with no counterpoise correction. ωB97M-V is the main method, and each molecule has the spin that is lowest in it. Open shells are unrestricted, and so is a singlet saddle, pair's complex or molecule with a partly filled d shell, where ωB97X-D3(BJ) finds that lower. Those states were tested for stability only in that functional, from which the others start. The d⁰ molecules of Cr, Ru and Os were tested too, unless a doubt says otherwise, but are taken as open shells only where all four functionals prefer that by 8 kJ/mol or more, since exact exchange favours it. Other singlet molecules are restricted and untested. r²SCAN has no exact exchange, and usually puts barriers too low. Spin–orbit coupling is left out, but for the levels of free O, OH and halogen atoms, which are from separate first-order PBE0 runs in our DFT code.", "CCSD(T)": "On restricted Hartree–Fock orbitals with a frozen core, in def2-TZVPP, plus MP2's change on going to def2-QZVPP. It isn't extrapolated to a complete basis. Transition metals' outer s and p shells, and the d shells of Ga to Br and In to I, are correlated in these valence bases with no counterpoise correction, which overbinds their saddles and complexes (by up to 26 kJ/mol, or 39%, in a few tests in MP2).", "thermal_terms": "Ideal gases at 1 bar, of rigid rotors with unscaled harmonic vibrations, each in one conformer. The entropy of modes under about 100 cm⁻¹ is damped by Grimme's formula. All the methods share these terms.", "rates": "Transition-state theory from the free reactants over each saddle, with Eckart's tunnelling. That is in series with their meeting, as hard spheres 5 Å across, and with the products' parting, by detailed balance with such a meeting (or for a single product, with its falling apart at kT/h). They're forward rates, in the limit of high pressure, with any complex in a steady state. An error of 10 kJ/mol changes one eightfold at 300 °C. The shared entropies' error can be tenfold too, and isn't in the spread."}, "known_errors": ["Against measurements on small molecules, ωB97M-V missed three of our five marks. Its reaction enthalpies are off by 7 kJ/mol on average (8%) in 27 cases with no transition metal, which passed, and by 20 (24%) in 14 with one, which missed. Its 16 rates of abstraction are off threefold on average, which passed. Its 12 other rates are off twentyfold, and their changes between like cases by 106%, which missed. The worst are its only two of transition metals: Ti(NMe2)4 with NH3 is ten million times too slow, for no known reason, and Fe(CO)4 with H2, which changes spin, 20,000 times too fast. Its 20 activation energies are off by 7 kJ/mol (42%), which missed. In that order CCSD(T), which lacks that Ti case, is off by 6%, 16%, elevenfold, eightfold and 21%. Four more cases have no calculated rate. Nearly all the rates are of silanes and germanes, and none is of Mo, W, Ru, Rh or Ir, nor of an exchange between centres, a silylation, an addition to an oxo or a transfer of O.", "In 47 random cases with a rate, most of them small, a separate search from other random starts gave one over ten times higher in 1 (2%), by 300,000 times, and over ten times lower in 2.", "DFT refines only the potential's lowest saddle for a stage, unless that fails. "], "molecules": {"ScBrF2": {"spin": "singlet", "reacting_bonds": ["Sc–Br 2.45 Å, order 1.00"], "charges_e": ["Sc +0.87"], "dipole_D": 0.61, "symmetry_number": 2}, "HF": {"spin": "singlet", "reacting_bonds": ["H–F 0.93 Å, order 0.97"], "dipole_D": 1.9, "symmetry_number": 1}, "ScF3": {"spin": "singlet", "reacting_bonds": ["Sc–F 1.85 Å, order 0.88"], "charges_e": ["Sc +0.99"], "dipole_D": 0.05, "symmetry_number": 6}, "HBr": {"spin": "singlet", "reacting_bonds": ["H–Br 1.42 Å, order 0.99"], "dipole_D": 0.95, "symmetry_number": 1}}, "reaction_enthalpy_at_298_K_kJ_mol": {"ωB97M-V": -15.7, "PW6B95-D3(BJ)": -13.6, "PBE0-D3(BJ)": -10.2, "r²SCAN-D4": -15.8, "CCSD(T)": -8.6, "range": "7.2 kJ/mol, 56% of their mean size", "signs": "agree"}, "of_which_zero_point_kJ_mol": -6.0, "reaction_entropy_at_298_K_J_mol_K": -5.5, "ωB97M-V_reaction_free_energy_at_1_bar_kJ_mol": {"100 °C": -13.7, "200 °C": -13.3, "300 °C": -12.9, "400 °C": -12.5}, "paths": [{"whole_spin": "singlet", "tries": 64, "path": "The lowest found. A lower one may exist.", "stages": [{"no_barrier": "On the potential the free products can fall together into the reactants' complex with no barrier. ωB97X-D3(BJ) single points at 19 places on that approach, from +0 to -89 kJ/mol over those molecules in their lowest spins, show none over 4 kJ/mol, though one between two of them wouldn't show, and that functional and basis tend to bind more than ωB97M-V does."}], "lowest_complexes_found": [{"what": "the reactants' complex", "enthalpy_over_the_free_reactants_at_298_K_kJ_mol": {"ωB97M-V": -79.3, "PW6B95-D3(BJ)": -76.1, "PBE0-D3(BJ)": -78.8, "r²SCAN-D4": -84.4, "range": "8.3 kJ/mol, 10% of their mean size", "signs": "agree"}, "entropy_at_298_K_J_mol_K": -130.0, "parting": ["Sc–Br 2.53 Å, order 0.79", "H–F 0.97 Å, order 0.80"], "forming": ["Sc–F 2.20 Å, order 0.29", "H–Br 2.21 Å, order 0.14"], "charge_on_the_first_reactants_atoms_e": -0.11}]}], "rates": {"no_saddle": "The methods enter only by the reaction's free energy, so their agreement says nothing of the rate's error.", "°C": [100, 200, 300, 400], "log10_rate_constant_cm3_per_molecule_and_s": {"ωB97M-V": [-9.3, -9.3, -9.2, -9.2], "PW6B95-D3(BJ)": [-9.3, -9.3, -9.3, -9.2], "PBE0-D3(BJ)": [-9.3, -9.3, -9.3, -9.3], "r²SCAN-D4": [-9.3, -9.3, -9.2, -9.2], "CCSD(T)": [-9.4, -9.4, -9.4, -9.4], "range": [0.1, 0.1, 0.2, 0.2]}, "ωB97M-V_log10_chance_per_collision": [0.0, 0.0, 0.0, -0.1], "ωB97M-V_limited_at_300_°C_by": "the reactants' meeting, so this is only a ceiling, and the need to line up can make the real rate far lower"}, "run_times": ["search over shapes, conformers and spins, with the learned potential OrbMol-v2, 4 runs (2 to 4 atoms): 11 to 14 s each on 4 vCPUs (AMD EPYC, Intel Xeon).", "ωB97X-D3(BJ) relaxations and vibrations, and single points in four functionals, in PySCF (4 atoms): 81 s on 8 vCPUs (AMD EPYC).", "ωB97X-D3(BJ) relaxations and vibrations, and single points in four functionals, in PySCF, 3 runs (2 to 4 atoms): 10 to 87 s each on 4 vCPUs (AMD EPYC, Intel Xeon).", "search for a reaction's path, with the learned potential OrbMol-v2 (6 atoms): 66 s on 16 vCPUs (Intel Xeon).", "ωB97X-D3(BJ) single points along a path, in PySCF (6 atoms): 123 s on 8 vCPUs (Intel Xeon).", "ωB97X-D3(BJ) relaxation of a complex, its vibrations, and single points in four functionals, in PySCF (6 atoms): 280 s on 8 vCPUs (Intel Xeon).", "CCSD(T) in a triple-zeta basis, and MP2 in that and a quadruple-zeta one, in PySCF (4 atoms): 177 s on 8 vCPUs (AMD EPYC).", "CCSD(T) in a triple-zeta basis, and MP2 in that and a quadruple-zeta one, in PySCF, 3 runs (2 to 4 atoms): 4 to 123 s each on 4 vCPUs (AMD EPYC, Intel Xeon)."]}